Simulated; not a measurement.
{"series": "Adsorption of the hydrides of C, N, O and F on α-cristobalite SiO₂(101) with 4.9 Cl per nm², beyond DFT", "what_changes": "the element", "about": "These values are gathered from the members' own records, and the series may have further members that aren't given here. A pair of members is compared in the methods that have both. The methods disagree on it if two put it in opposite orders, each by more than any stated margin, and it's otherwise too close to tell if one is within that margin. Signs are counted likewise. A percentage is null where the mean size is within the margin. Agreement between methods doesn't show that they're right.", "quantities": [{"quantity": "adsorption energy, in eV", "methods_and_checks": ["Plane-wave PAW DFT, with one adsorbate in a periodic slab's cell. A learned potential proposed the poses, r²SCAN+rVV10 relaxed the best, and the other functionals took its lowest structure, which they relaxed again on metals and left as it was elsewhere, so another form may be lower in them. Each value is for the lowest structure found in which the adsorbate stays whole, counted from the clean slab and the free adsorbate, and is negative for binding. A member that reacted in every start, or in effect in its lowest structure, is missing. Reactions weren't searched for and no barrier was calculated, so a member with no remark on a lower product may be only metastable too. Members can also differ in their cell, as each one's coverage shows, and unlike surfaces in their slab's thickness and in how fully they're ended. The methods beyond DFT are single points on r²SCAN+rVV10's structures. The RPA takes the whole slab and PBEsol's orbitals, and rSE adds renormalised single excitations. A CCSD(T)-corrected value is RPA+rSE's on the slab, or failing that r²SCAN+rVV10's, plus CCSD(T)'s difference from it on a capped cluster."], "members": [{"member": "NH3", "note": "0.6 per nm²; no bond to the surface; in r²SCAN+rVV10 its class is unchecked against measurements; in CCSD(T) its class is unchecked against measurements", "CCSD(T)-corrected": -0.25, "RPA+rSE": -0.26, "RPA": -0.19, "r²SCAN+rVV10": -0.29, "rev-vdW-DF2": -0.23, "RPBE-D3": -0.22, "HSE06-D3": -0.26, "ωB97M-V": -0.3}, {"member": "H2O", "note": "0.6 per nm²; no bond to the surface; in r²SCAN+rVV10 its class is unchecked against measurements; in CCSD(T) its class is unchecked against measurements", "CCSD(T)-corrected": -0.24, "RPA+rSE": -0.26, "RPA": -0.17, "r²SCAN+rVV10": -0.29, "rev-vdW-DF2": -0.2, "RPBE-D3": -0.15, "HSE06-D3": -0.21, "ωB97M-V": -0.29}, {"member": "HF", "note": "0.6 per nm²; hydrogen-bonded; in r²SCAN+rVV10 its class is unchecked against measurements; in CCSD(T) its class is unchecked against measurements", "CCSD(T)-corrected": -0.2, "RPA+rSE": -0.25, "RPA": -0.14, "r²SCAN+rVV10": -0.28, "rev-vdW-DF2": -0.2, "RPBE-D3": -0.15, "HSE06-D3": -0.18, "ωB97M-V": -0.24}], "agreement": {"margin": 0.05, "all methods": {"on_each_member's_sign": {"agree": 3, "disagree": 0}, "on_each_pair's_order": {"agree": 0, "disagree": 0, "too_close_to_tell": 3}}, "RPA+rSE against CCSD(T)-corrected": {"on_each_member's_sign": {"agree": 3, "disagree": 0}, "on_each_pair's_order": {"agree": 0, "disagree": 0, "too_close_to_tell": 3}, "mean_difference": -0.0267, "mean_absolute_difference_as_percent_of_the_mean_size": 11.6, "mean_absolute_difference_in_changes_between_members_as_percent_of_their_mean_size": null}, "RPA against CCSD(T)-corrected": {"on_each_member's_sign": {"agree": 3, "disagree": 0}, "on_each_pair's_order": {"agree": 0, "disagree": 0, "too_close_to_tell": 3}, "mean_difference": 0.0633, "mean_absolute_difference_as_percent_of_the_mean_size": 27.5, "mean_absolute_difference_in_changes_between_members_as_percent_of_their_mean_size": null}, "r²SCAN+rVV10 against CCSD(T)-corrected": {"on_each_member's_sign": {"agree": 3, "disagree": 0}, "on_each_pair's_order": {"agree": 0, "disagree": 0, "too_close_to_tell": 3}, "mean_difference": -0.0567, "mean_absolute_difference_as_percent_of_the_mean_size": 24.6, "mean_absolute_difference_in_changes_between_members_as_percent_of_their_mean_size": null}, "rev-vdW-DF2 against CCSD(T)-corrected": {"on_each_member's_sign": {"agree": 3, "disagree": 0}, "on_each_pair's_order": {"agree": 0, "disagree": 0, "too_close_to_tell": 3}, "mean_difference": 0.02, "mean_absolute_difference_as_percent_of_the_mean_size": 8.7, "mean_absolute_difference_in_changes_between_members_as_percent_of_their_mean_size": null}, "RPBE-D3 against CCSD(T)-corrected": {"on_each_member's_sign": {"agree": 3, "disagree": 0}, "on_each_pair's_order": {"agree": 0, "disagree": 0, "too_close_to_tell": 3}, "mean_difference": 0.0567, "mean_absolute_difference_as_percent_of_the_mean_size": 24.6, "mean_absolute_difference_in_changes_between_members_as_percent_of_their_mean_size": null}, "HSE06-D3 against CCSD(T)-corrected": {"on_each_member's_sign": {"agree": 3, "disagree": 0}, "on_each_pair's_order": {"agree": 0, "disagree": 0, "too_close_to_tell": 3}, "mean_difference": 0.0133, "mean_absolute_difference_as_percent_of_the_mean_size": 8.7, "mean_absolute_difference_in_changes_between_members_as_percent_of_their_mean_size": null}, "ωB97M-V against CCSD(T)-corrected": {"on_each_member's_sign": {"agree": 3, "disagree": 0}, "on_each_pair's_order": {"agree": 0, "disagree": 0, "too_close_to_tell": 3}, "mean_difference": -0.0467, "mean_absolute_difference_as_percent_of_the_mean_size": 20.3, "mean_absolute_difference_in_changes_between_members_as_percent_of_their_mean_size": null}}}]}